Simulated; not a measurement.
{"title": "Cl dissolved in Ni₃Si, between its sites and at its vacancies", "series": ["Cl in silicides, at vacancies", "Cl in silicides, between the sites", "Light impurities in Ni₃Si, at Ni vacancies", "Light impurities in Ni₃Si, at Si vacancies", "Light impurities in Ni₃Si, between the sites"], "method": "Plane-wave PAW DFT in VASP 6.6.1, in a neutral periodic cell of the ideal crystal, of fixed size, with no spin–orbit coupling. The supercells have no spin, though PBEsol tested the guest's main structures for a moment. The learned potentials PET-MAD-S 1.6 and PET-OMat-S 1.0 proposed structures and shaped the optimiser's steps, and give none of the values. r²SCAN relaxed them with quicker settings: a coarse 2×2×2 k-mesh, a smearing of 0.2 eV, a cutoff of 400 eV, and softer PAW datasets, some with fewer semicore shells. Those also gave the guest's force constants, by central differences with the host held still. Its final energies are single points at 500 eV, with the recommended or harder datasets, on a 6×6×6 mesh in the coarse mesh's density (Harris's energy), extrapolated from a smearing of 0.1 eV to none. For those each structure was given any symmetry that it had within 0.1 Å, and stretched to those datasets' lattice, which was relaxed at 800 eV. r²SCAN+rVV10, PBEsol and RPBE gave single points at those structures on the coarse mesh, stretched to each one's own lattice (for r²SCAN+rVV10 only to first order, by the pressure), and take r²SCAN's correction for the mesh and its force constants. Each relaxed its own gases and elements.", "search": "Each potential relaxed the guest from starts all over the crystal and within 2.8 Å of each vacancy, and shook the lowest forms. Forms with a neighbour of another element in the vacancy, and the guest at that neighbour's site, were also sought. r²SCAN screened the unlike low ones by single points, and relaxed the likeliest. A lower form can be missed, and the guest meets no other defect or guest. Twenty random cases were searched again, harder and from another seed but with the same potentials. They gave no lower interstitial, and one trap that was 0.04 eV lower. ", "definitions": "A solution energy is that of putting one guest atom in the crystal, in the lowest form found, and is positive where that costs energy. It's static unless it has the zero-point energies, of the guest and the gas alone. At a vacancy the guest may take the empty site or lie beside it, and the removed atom joins its own pure element (face-centred cubic Ni; diamond-cubic Si), so those energies are lower in a crystal that is poor in that element, and the sites are not for one equilibrium. A binding energy is that gained when an interstitial guest meets a vacancy that is already there. A solubility is the guests per host atom in equilibrium with 1 bar of each named gas, for an ideal gas and guests that don't meet. Above about −2 it only says how far the guest's activity must fall for the solution to be dilute, and any compound that the guest forms with the host would cap it. Values at a temperature count the guest's own harmonic vibrations and its equivalent places, but not the host's vibrations, expansion, melting or changes of phase, which can be worth a decade or two. A relaxation volume is the defect's swelling of the crystal at a fixed shape: the rise in the cell's pressure times its volume, over the bulk modulus for an even scaling of the perfect crystal. A free crystal's can differ much where the crystal is anisotropic or its atoms shift under pressure, and a small one even in sign. The strain energy is roughly what the even swelling would release, and hasn't been taken off.", "known_errors": "We found no sound measurement for this sort of guest and host, so these values are unchecked. In tests, a still finer mesh moved solution and binding energies by up to 0.07 eV (6%) in eight cases, harder datasets at 600 eV by up to 0.04 eV (1%) in six, and a self-consistent density moved five solution energies by up to 0.03 eV (1%). Seventeen metals' vacancies were within 3% of a second program's. The fine mesh's own correction can be 0.6 eV (20 to 60%), so the other methods, which borrow it, aren't wholly independent. The cell's size wasn't tested. Relaxation volumes come from the coarse mesh, and were up to 12% off for five interstitials, and probably about 20% for copper's vacancy, though one doubtful test gave 50%.", "doubts": ["Some of these results are doubtful; see the notes after them."], "host": {"name": "Ni₃Si", "structure": "Cu₃Au type", "space_group": "Pm-3m (221)", "r²SCAN lattice constants, Å": [3.466, 3.466, 3.466], "r²SCAN bulk modulus, under a uniform stretch with no relaxation, GPa": 239, "supercell": "108 sites, about 10 Å or more from their images", "formation energy, eV per atom": {"r²SCAN": -0.44, "r²SCAN+rVV10": -0.46, "PBEsol": -0.53, "RPBE": -0.43}, "r²SCAN mean Bader charges, e": {"Ni": -0.16, "Si": 0.47}}, "forms": {"as an interstitial": {"solution energy, eV": {"from Cl₂ gas": {"static": {"r²SCAN": 6.57, "r²SCAN+rVV10": 6.54, "PBEsol": 6.2, "RPBE": 6.15}, "with zero-point energies": {"r²SCAN": 6.62, "r²SCAN+rVV10": 6.59, "PBEsol": 6.25, "RPBE": 6.19}}, "from HCl, leaving H₂": {"static": {"r²SCAN": 7.54, "r²SCAN+rVV10": 7.5, "PBEsol": 7.13, "RPBE": 7.06}, "with zero-point energies": {"r²SCAN": 7.57, "r²SCAN+rVV10": 7.52, "PBEsol": 7.16, "RPBE": 7.07}}}, "agreement": "r²SCAN, r²SCAN+rVV10, PBEsol and RPBE put the static solution energy from Cl₂ gas from 6.15 to 6.57 eV, a spread of 6% of r²SCAN's value.", "log₁₀ of the solubility in this form": {"under Cl₂": {"100 °C": {"r²SCAN": -93.3, "r²SCAN+rVV10": -92.8, "PBEsol": -88.3, "RPBE": -87.6}, "400 °C": {"r²SCAN": -53.4, "r²SCAN+rVV10": -53.1, "PBEsol": -50.7, "RPBE": -50.3}, "800 °C": {"r²SCAN": -34.9, "r²SCAN+rVV10": -34.7, "PBEsol": -33.1, "RPBE": -32.9}}, "under HCl and H₂": {"100 °C": {"r²SCAN": -106.6, "r²SCAN+rVV10": -106.0, "PBEsol": -101.1, "RPBE": -100.1}, "400 °C": {"r²SCAN": -61.0, "r²SCAN+rVV10": -60.7, "PBEsol": -57.9, "RPBE": -57.4}, "800 °C": {"r²SCAN": -39.7, "r²SCAN+rVV10": -39.5, "PBEsol": -37.8, "RPBE": -37.5}}}, "r²SCAN's lowest form": {"form": "The guest lies 1.47 Å from the nearest site, which is one of Ni.", "guest's nearest atoms' distances, Å": {"Ni": [1.99, 1.99, 1.99, 2.22, 2.22, 2.22]}, "guest's Bader charge, e": -0.62, "guest's Bader volume, Å³": 11.8, "quanta of the guest's vibrations, meV": [28, 58, 58], "relaxation volume, Å³": 26.7, "strain energy of the fixed cell, eV": 0.47, "atoms around the guest (x y z from it, Å)": "Ni -0.90 0.47 -1.71; Ni -0.47 -1.71 0.90; Ni 1.71 0.90 0.47; Ni -2.15 0.32 0.45; Ni -0.45 2.15 0.32; Ni -0.32 0.45 2.15; Si 1.53 -1.53 -1.53; Si -2.17 -1.51 -1.47; Si 1.47 2.17 -1.51; Si 1.51 -1.47 2.17; Ni -0.33 -3.04 -1.35; Ni 3.04 -1.35 0.33; Ni 1.35 0.33 -3.04; Ni 3.12 0.36 -1.40; Ni 1.40 -3.12 0.36; Ni -0.36 -1.40 -3.12; Si -2.20 2.25 -1.41; Si -2.25 -1.41 2.20; Si 1.41 2.20 2.25"}, "other low forms": [{"static energy over that form, eV": {"r²SCAN": 0.07, "r²SCAN+rVV10": 0.08, "PBEsol": 0.11, "RPBE": 0.07}, "in r²SCAN": {"form": "The guest lies 1.15 Å from the nearest site, which is one of Ni. Site with no atom of its own within 0.7 Å: Ni (1.2 Å from the guest). An atom of Ni (2.0 Å from the guest) lies off the sites, or shares one.", "guest's nearest atoms' distances, Å": {"Ni": [1.98, 2.01, 2.06, 2.06, 2.12, 2.51]}, "guest's Bader charge, e": -0.61, "guest's Bader volume, Å³": 11.9, "quanta of the guest's vibrations, meV": [38, 44, 63], "relaxation volume, Å³": 27.3, "strain energy of the fixed cell, eV": 0.5, "atoms around the guest (x y z from it, Å)": "Ni 1.68 1.05 0.00; Ni -1.00 -1.74 0.00; Ni -0.86 0.20 -1.87; Ni -0.86 0.20 1.87; Ni -0.71 2.00 0.00; Ni -2.49 0.31 0.00; Si 1.24 -1.67 -1.89; Si 1.24 -1.67 1.89; Si 1.18 2.07 -1.94; Si 1.18 2.07 1.94; Ni 2.76 -1.47 0.00; Ni 1.08 -3.16 0.00; Si -2.42 -1.60 -1.84; Si -2.42 -1.60 1.84; Ni 2.96 0.20 -1.77; Ni 2.96 0.20 1.77"}}, {"static energy over that form, eV": {"r²SCAN": 0.03, "r²SCAN+rVV10": 0.01, "PBEsol": 0.02, "RPBE": -0.03}, "in r²SCAN": {"form": "The guest lies 1.24 Å from the nearest site, which is one of Ni. Sites with no atom of their own within 0.7 Å: Ni (1.2 Å from the guest), Ni (1.2 Å from the guest). An atom of Ni (2.0 Å from the guest) lies off the sites, or shares one. An atom of Ni (2.0 Å from the guest) lies off the sites, or shares one.", "guest's nearest atoms' distances, Å": {"Ni": [1.99, 1.99, 2.24, 2.24, 2.56, 2.56], "Si": [2.4, 2.4]}, "guest's Bader charge, e": -0.72, "guest's Bader volume, Å³": 12.6, "quanta of the guest's vibrations, meV": [20, 29, 59], "relaxation volume, Å³": 25.1, "strain energy of the fixed cell, eV": 0.42, "atoms around the guest (x y z from it, Å)": "Ni 0.00 1.77 -0.91; Ni 0.00 -0.91 1.77; Ni -1.70 1.03 1.03; Ni 1.70 1.03 1.03; Si -2.04 -0.90 -0.90; Si 2.04 -0.90 -0.90; Ni 0.00 -2.46 -0.73; Ni 0.00 -0.73 -2.46; Ni 0.00 2.86 1.16; Ni 0.00 1.16 2.86; Ni -1.74 -2.51 0.99; Ni 1.74 -2.51 0.99; Ni -1.74 0.99 -2.51; Ni 1.74 0.99 -2.51; Si -1.92 2.83 -0.75; Si 1.92 2.83 -0.75; Si -1.92 -0.75 2.83; Si 1.92 -0.75 2.83"}}]}, "at the Ni vacancy": {"lone vacancy's formation energy, eV": {"r²SCAN+rVV10": 1.67, "PBEsol": 1.72, "RPBE": 1.45}, "solution energy, with the making of the vacancy, eV": {"from Cl₂ gas": {"static": {"r²SCAN": 4.0, "r²SCAN+rVV10": 3.89, "PBEsol": 3.64, "RPBE": 3.91}, "with zero-point energies": {"r²SCAN": 4.04, "r²SCAN+rVV10": 3.93, "PBEsol": 3.68, "RPBE": 3.95}}, "from HCl, leaving H₂": {"static": {"r²SCAN": 4.97, "r²SCAN+rVV10": 4.86, "PBEsol": 4.58, "RPBE": 4.82}, "with zero-point energies": {"r²SCAN": 4.98, "r²SCAN+rVV10": 4.87, "PBEsol": 4.59, "RPBE": 4.83}}}, "binding energy, eV": {"static": {"r²SCAN": 4.15, "r²SCAN+rVV10": 4.31, "PBEsol": 4.27, "RPBE": 3.69}, "with zero-point energies": {"r²SCAN": 4.17, "r²SCAN+rVV10": 4.32, "PBEsol": 4.29, "RPBE": 3.69}}, "log₁₀ of the vacancies per host atom that would trap half of the guests": {"100 °C": {"r²SCAN": -55.8, "r²SCAN+rVV10": -57.8, "PBEsol": -57.4, "RPBE": -49.5}, "400 °C": {"r²SCAN": -30.6, "r²SCAN+rVV10": -31.8, "PBEsol": -31.5, "RPBE": -27.2}, "800 °C": {"r²SCAN": -19.0, "r²SCAN+rVV10": -19.7, "PBEsol": -19.5, "RPBE": -16.8}}, "in r²SCAN": {"form": "The guest is on a site of Ni, 0.67 Å from its centre.", "guest's nearest atoms' distances, Å": {"Ni": [2.14, 2.14, 2.14, 2.14], "Si": [2.76, 2.76, 2.76, 2.76]}, "guest's Bader charge, e": -0.58, "guest's Bader volume, Å³": 13.2, "quanta of the guest's vibrations, meV": [34, 39, 39], "relaxation volume, Å³": 11.0, "strain energy of the fixed cell, eV": 0.08, "atoms around the guest (x y z from it, Å)": "Ni 0.00 -1.79 1.17; Ni -1.79 0.00 1.17; Ni 1.79 0.00 1.17; Ni 0.00 1.79 1.17; Si -1.88 -1.88 -0.75; Si 1.88 -1.88 -0.75; Si -1.88 1.88 -0.75; Si 1.88 1.88 -0.75; Ni 0.00 0.00 2.89; Ni 0.00 -1.73 -2.39; Ni -1.73 0.00 -2.39; Ni 1.73 0.00 -2.39; Ni 0.00 1.73 -2.39; Ni 3.41 0.00 -0.67; Ni -3.41 0.00 -0.67; Ni 0.00 3.41 -0.67; Ni 0.00 -3.41 -0.67"}}, "at the Si vacancy": {"lone vacancy's formation energy, eV": {"r²SCAN+rVV10": 3.87, "PBEsol": 4.1, "RPBE": 3.37}, "solution energy, with the making of the vacancy, eV": {"from Cl₂ gas": {"static": {"r²SCAN": 4.54, "r²SCAN+rVV10": 4.45, "PBEsol": 4.56, "RPBE": 4.56}, "with zero-point energies": {"r²SCAN": 4.55, "r²SCAN+rVV10": 4.45, "PBEsol": 4.56, "RPBE": 4.57}}, "from HCl, leaving H₂": {"static": {"r²SCAN": 5.52, "r²SCAN+rVV10": 5.41, "PBEsol": 5.49, "RPBE": 5.47}, "with zero-point energies": {"r²SCAN": 5.49, "r²SCAN+rVV10": 5.39, "PBEsol": 5.47, "RPBE": 5.45}}}, "binding energy, eV": {"static": {"r²SCAN": 5.74, "r²SCAN+rVV10": 5.96, "PBEsol": 5.74, "RPBE": 4.96}, "with zero-point energies": {"r²SCAN": 5.79, "r²SCAN+rVV10": 6.0, "PBEsol": 5.79, "RPBE": 4.99}}, "log₁₀ of the vacancies per host atom that would trap half of the guests": {"100 °C": {"r²SCAN": -78.0, "r²SCAN+rVV10": -80.9, "PBEsol": -78.0, "RPBE": -67.4}, "400 °C": {"r²SCAN": -43.3, "r²SCAN+rVV10": -44.9, "PBEsol": -43.3, "RPBE": -37.4}, "800 °C": {"r²SCAN": -27.2, "r²SCAN+rVV10": -28.2, "PBEsol": -27.2, "RPBE": -23.5}}, "in r²SCAN": {"form": "The guest is on a site of Si, 0.0 Å from its centre.", "guest's nearest atoms' distances, Å": {"Ni": [2.54, 2.54, 2.54, 2.54, 2.54, 2.54, 2.54, 2.54, 2.54, 2.54, 2.54, 2.54]}, "guest's Bader charge, e": -0.58, "guest's Bader volume, Å³": 13.9, "quanta of the guest's vibrations, meV": [16, 16, 16], "relaxation volume, Å³": 6.4, "strain energy of the fixed cell, eV": 0.03, "atoms around the guest (x y z from it, Å)": "Ni 1.79 1.79 0.00; Ni -1.79 1.79 0.00; Ni 1.79 -1.79 0.00; Ni -1.79 -1.79 0.00; Ni 1.79 0.00 1.79; Ni -1.79 0.00 1.79; Ni 0.00 1.79 1.79; Ni 0.00 -1.79 1.79; Ni 1.79 0.00 -1.79; Ni -1.79 0.00 -1.79; Ni 0.00 1.79 -1.79; Ni 0.00 -1.79 -1.79; Si 3.46 0.00 0.00; Si -3.46 0.00 0.00; Si 0.00 3.46 0.00; Si 0.00 -3.46 0.00; Si 0.00 0.00 3.46; Si 0.00 0.00 -3.46"}}}, "notes_on_the_results": {"doubts": ["The fixed cell holds 0.47 eV of strain with the lowest interstitial, and in a larger one its energy would probably be lower by half of that or more."]}, "run_times": ["a perfect crystal, relaxed in r²SCAN in VASP, 4 runs (1 to 4 atoms): 64 to 166 s each on 32 vCPUs (AMD EPYC, Intel Xeon).", "a perfect crystal, relaxed in PBEsol in VASP, 3 runs (1 to 4 atoms): 35 to 103 s each on 32 vCPUs (AMD EPYC, Intel Xeon).", "a perfect crystal, relaxed in RPBE in VASP, 3 runs (1 to 4 atoms): 33 to 78 s each on 32 vCPUs (AMD EPYC, Intel Xeon).", "a perfect crystal, relaxed in r²SCAN+rVV10 in VASP, 3 runs (1 to 4 atoms): 77 to 178 s each on 32 vCPUs (AMD EPYC, Intel Xeon).", "a reference gas, relaxed in r²SCAN in VASP, with its vibrations, 3 runs (2 atoms): 197 to 272 s each on 16 vCPUs (AMD EPYC).", "a reference gas, relaxed in PBEsol in VASP, with its vibrations, 3 runs (2 atoms): 118 to 195 s each on 16 vCPUs (AMD EPYC).", "a reference gas, relaxed in RPBE in VASP, with its vibrations, 3 runs (2 atoms): 90 to 118 s each on 16 vCPUs (AMD EPYC).", "a reference gas, relaxed in r²SCAN+rVV10 in VASP, with its vibrations, 3 runs (2 atoms): 550 to 918 s each on 16 vCPUs (AMD EPYC).", "single points in r²SCAN and r²SCAN+rVV10 in VASP, with Bader charges by critic2, and r²SCAN's levels on the fine mesh, 11 runs (107 to 109 atoms): 1,628 to 11,728 s each on 32 vCPUs (AMD EPYC, Intel Xeon).", "a PBEsol single point in VASP, on the coarse mesh, 11 runs (107 to 109 atoms): 536 to 949 s each on 16 vCPUs (AMD EPYC, Intel Xeon).", "a RPBE single point in VASP, on the coarse mesh, 11 runs (107 to 109 atoms): 456 to 989 s each on 16 vCPUs (AMD EPYC, Intel Xeon).", "a search for forms and paths with the learned potential PET-MAD-S 1.6, which only proposes structures (109 atoms): 1,067 s on 8 vCPUs (Intel Xeon).", "a search for forms and paths with the learned potential PET-OMat-S 1.0, which only proposes structures (109 atoms): 971 s on 8 vCPUs (AMD EPYC).", "the choice of the next runs, with any further paths from the learned potential PET-MAD-S 1.6, 10 runs: 2 to 65 s each on 4 vCPUs (AMD EPYC, Intel Xeon).", "a r²SCAN single point in VASP, to screen a proposed structure, 37 runs (107 to 109 atoms): 587 to 2,043 s each on 16 vCPUs (AMD EPYC, Intel Xeon).", "a r²SCAN relaxation in VASP, with the guest's force constants, 9 runs (108 to 109 atoms): 1,513 to 6,076 s each on 32 vCPUs (AMD EPYC, Intel Xeon).", "a r²SCAN search for a saddle in VASP, with the guest's force constants and a descent to its ends, 6 runs (109 atoms): 1,985 to 5,143 s each on 32 vCPUs (AMD EPYC, Intel Xeon).", "a r²SCAN search for a saddle in VASP, from an elastic band, with the guest's force constants and a descent to its ends, 3 runs (109 atoms): 8,174 to 13,291 s each on 32 vCPUs (AMD EPYC, Intel Xeon).", "PBEsol single points in VASP, with and without spin, 4 runs (108 to 109 atoms): 1,131 to 1,708 s each on 16 vCPUs (AMD EPYC, Intel Xeon).", "a search for single sites' forms with the learned potential PET-MAD-S 1.6, which only proposes structures, 2 runs (107 atoms): 235 to 257 s each on 4 vCPUs (Intel Xeon).", "a search for single sites' forms with the learned potential PET-OMat-S 1.0, which only proposes structures, 2 runs (107 atoms): 133 to 168 s each on 4 vCPUs (AMD EPYC, Intel Xeon).", "a r²SCAN relaxation in VASP, 2 runs (107 atoms): 927 to 1,092 s each on 32 vCPUs (AMD EPYC).", "a search for the guest's forms at a vacancy with the learned potential PET-MAD-S 1.6, which only proposes structures, 4 runs (108 atoms): 103 to 225 s each on 8 vCPUs (AMD EPYC, Intel Xeon).", "a search for the guest's forms at a vacancy with the learned potential PET-OMat-S 1.0, which only proposes structures, 2 runs (108 atoms): 96 to 114 s each on 8 vCPUs (Intel Xeon)."]}